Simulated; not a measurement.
{"property": "binding of a point defect to a dislocation", "host": "Nb", "host_structure": "bcc", "dislocation": "1/2⟨111⟩ screw dislocation", "burgers_vector": "1/2⟨111⟩, 2.83 Å long", "line": "⟨111⟩", "defect": "Os in place of Nb", "series": ["Substitutes for Nb, and its vacancy, at the 1/2⟨111⟩ screw dislocation in Nb, by defect", "Os in place of Nb at the dislocations of Nb, by dislocation", "Substitutional Os at the 1/2⟨111⟩ screw dislocation in bcc elements, by host"], "definition": "The defect's energy in the perfect crystal less that at its best place found at the core, each over the same cell without it, so that a positive value means attraction. The defect is defined by the atoms added and removed, and may take any shape.", "cell": "A periodic cell of 405 atoms, 8.5 Å long along the line, has two straight dislocations of opposite sign. Each lies 20 Å from the nearest other, and the cell was strained to cancel its mean normal stresses across the line, which leaves shear stresses of up to 0.1 GPa. One dislocation takes the defect.", "method": "Plane-wave PAW DFT in our DFT code, at 0 K, with no vibrations or spin–orbit coupling. Every run has a cutoff of 330 eV (the middle of its fade, and below the program's default for many elements) and Gaussian smearing of 0.25 eV. PBEsol relaxed the structures, at its own lattice. The values in r²SCAN and RPBE are single points on those, scaled to each one's own volume. Each supercell's energy follows our DFT code's search for lower electronic states, magnetic ones included. The reference is a perfect supercell of 216 atoms with the same length along the line. Forces are under 0.02 eV/Å, with the atoms over 11 Å across the line from the defect held, on a 1×1×2 k-mesh that is shifted by a quarter step. Half-shifted meshes of 2×2×7 and 3×3×7 in the two cells, run from the same moments with no new search, change PBEsol's binding by +0.02 eV, which is added to each method's value. They also decide between places within 0.08 eV.", "search": "At the core the learned potential PET-MAD made 31 relaxations, from unlike sites and from random leaps. DFT relaxed 5 structures: the lowest of those and some sites picked for their strain or bonding. The perfect crystal was searched likewise, with 1 in DFT.", "known_errors": "This kind of calculation narrowly missed its check against measurements. r²SCAN gave 9 of 13 bindings within a factor of 1.5 (median error 18%), while H in Al, N in Fe, O in Ta and Ag in Al were 36 to 70% too weak. Differences between like cases had 13 of 16 signs right, but a median error of 53%, where 50% was allowed. That covers only the hosts Al, Fe, Ni, Cu, Ag, Ta and W. In a test with embedded-atom potentials, this cell bound a vacancy 1% more strongly in W and 7% more strongly in Fe than a cell over twice as wide. In 5 DFT repeats, a line at least half as long again changed the binding by 0.015 eV (3%) on average. In 11 random cases, a search twice as wide and from another seed changed none by over 0.03 eV (3%). On nine bindings in Al, Cu, Mo and W, eight of them in smaller cells, r²SCAN in VASP differed by 0.012 eV (2%) on average, and by at most 0.035 eV (9%). On 27 in Al, Nb and Ta it differed by 0.029 eV (4%) on average, and most for Fe, whose moments differed too: by 0.12 eV (14%) in Ta, and by 0.23 eV in Nb, where our DFT code found no binding. In 58 tests of r²SCAN, PBEsol and RPBE on small cells, these settings gave forces within 0.5% of those at 600 eV with the default cores.", "doubts": ["Some of these results are doubtful; see the notes after them."], "binding_energy_eV": {"PBEsol": -0.07, "r²SCAN": -0.05, "RPBE": -0.05}, "agreement": "All find repulsion. They span 0.02 eV, or 35% of their mean size.", "by_place": {"about": "PBEsol's binding at each unlike place that it relaxed, on the relaxations' mesh, plus the finer meshes' change of the best place's binding. So the other rows can be 0.1 eV off.", "columns": ["x from the core's middle (Å)", "y", "the clean site's volume (% over the crystal's)", "nearest atoms", "binding (eV)"], "rows": [[1.5, 8.8, -0.6, "14 Nb at 2.70–3.31 Å", -0.07], [9.7, -9.7, 0.1, "14 Nb at 2.76–3.27 Å", -0.01, "between the dislocations"], [-5.3, -2.9, 0.3, "14 Nb at 2.72–3.34 Å", -0.15], [-2.6, 1.8, 0.8, "12 Nb at 2.69–3.27 Å", -0.34], [-1.2, -0.6, 2.8, "11 Nb at 2.67–3.28 Å", -0.48]]}, "structures_in_PBEsol": {"about": "Of the main states. Atoms are given in Å from the guest, with z along the line, and at the core y normal to {110}. The crystal's nearest neighbours are 2.83 Å apart. A Löwdin charge depends on its basis, and suits only a comparison of the two places.", "clean_core": {"atoms_unlike_the_crystal's_by_common_neighbour_analysis_in_2.83_ang_of_line": {"other": 3}}, "at_the_core": {"ang_from_the_core's_middle": 8.9, "clean_site's_Voronoi_volume_percent_over_the_crystal's": -0.6, "nearest_atoms": "14 Nb at 2.70–3.31 Å", "ang_off_its_site": 0.0, "host_atoms_that_moved_over_0.3_bonds": 0, "Lowdin_charge_e": 0.21, "moment_added_to_the_cell_muB": 0.0, "atoms": ["Os 0.00 0.00 0.00", "Nb 2.58 -0.01 0.80", "Nb -2.59 0.00 -0.79", "Nb -0.01 0.00 -2.78", "Nb 0.01 0.00 2.79", "Nb 1.28 2.29 -1.00", "Nb -1.29 2.30 1.00", "Nb -1.28 -2.29 1.01", "Nb 1.28 -2.30 -1.02", "Nb -1.31 -2.32 -1.80", "Nb 1.31 -2.34 1.79", "Nb 1.31 2.33 1.81", "Nb -1.31 2.33 -1.82", "Nb 2.61 -0.01 -2.02", "Nb -2.61 0.00 2.04"]}, "in_the_perfect_crystal": {"nearest_atoms": "14 Nb at 2.78–3.26 Å", "ang_off_its_site": 0.0, "host_atoms_that_moved_over_0.3_bonds": 0, "Lowdin_charge_e": 0.2, "moment_added_to_the_cell_muB": 0.0, "atoms": ["Os 0.00 0.00 0.00", "Nb -1.31 -2.27 0.93", "Nb 1.31 2.27 -0.93", "Nb -2.62 0.00 -0.93", "Nb 2.62 0.00 0.93", "Nb 1.31 -2.27 -0.93", "Nb -1.31 2.27 0.93", "Nb 0.00 0.00 2.78", "Nb 0.00 0.00 -2.78", "Nb -1.33 -2.30 -1.88", "Nb 1.33 2.30 1.88", "Nb 1.33 -2.30 1.89", "Nb -1.33 2.31 -1.89", "Nb -2.66 0.00 1.89", "Nb 2.66 0.00 -1.89"]}}, "notes_on_the_results": {"doubts": ["The defect is hardly bound or is repelled, so the value is only that of the best place tried, 9 Å from the core's middle, and would tend to zero farther out."]}, "run_times": ["PBEsol relaxation of the host alone in the dipole's cell, with a search for lower electronic states, in our DFT code (405 atoms): 86 s on one H200.", "a search of a defect's sites and shapes, with the learned potential PET-MAD, 2 runs (216 to 405 atoms): 97 to 101 s each on 16 vCPUs (AMD EPYC).", "PBEsol relaxation of the defect in the dipole's cell, with a search for lower electronic states, in our DFT code, 5 runs (405 atoms): 89 to 92 s each on one H100.", "PBEsol single point of the host alone in the dipole's cell, on a finer mesh, in our DFT code (405 atoms): 27 s on one H200.", "PBEsol single point of the defect in the dipole's cell, on a finer mesh, in our DFT code (405 atoms): 29 s on one H100.", "r²SCAN single point of the defect in the dipole's cell, with a search for lower electronic states, in our DFT code (405 atoms): 148 s on one H100.", "r²SCAN single point of the host alone in the dipole's cell, with a search for lower electronic states, in our DFT code (405 atoms): 124 s on one H100.", "RPBE single point of the defect in the dipole's cell, with a search for lower electronic states, in our DFT code (405 atoms): 86 s on one H100.", "RPBE single point of the host alone in the dipole's cell, with a search for lower electronic states, in our DFT code (405 atoms): 76 s on one H200.", "PBEsol relaxation of the host alone in the perfect supercell, with a search for lower electronic states, in our DFT code (216 atoms): 707 s on 16 vCPUs (AMD EPYC).", "PBEsol relaxation of the defect in the perfect supercell, with a search for lower electronic states, in our DFT code (216 atoms): 28 s on one H100.", "PBEsol single point of the host alone in the perfect supercell, on a finer mesh, in our DFT code (216 atoms): 22 s on one H200.", "PBEsol single point of the defect in the perfect supercell, on a finer mesh, in our DFT code (216 atoms): 20 s on one H100.", "r²SCAN single point of the defect in the perfect supercell, with a search for lower electronic states, in our DFT code (216 atoms): 42 s on one H100.", "r²SCAN single point of the host alone in the perfect supercell, with a search for lower electronic states, in our DFT code (216 atoms): 1,597 s on 16 vCPUs (AMD EPYC).", "RPBE single point of the defect in the perfect supercell, with a search for lower electronic states, in our DFT code (216 atoms): 26 s on one H100.", "RPBE single point of the host alone in the perfect supercell, with a search for lower electronic states, in our DFT code (216 atoms): 891 s on 16 vCPUs (AMD EPYC)."]}